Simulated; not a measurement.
{"formula": "SrPd3Si2", "space_group": "Imma", "property": "Bader charges", "method": {"name": "r²SCAN, with Bader's analysis of the density", "program": "our DFT code", "known_error": "In our tests on over 100 crystals, our DFT code's and VASP's mean charges of an element differed by 0.01 e in the median, and by about 0.3 e at most, in perchlorates, where our DFT code's match a calculation with all the electrons."}, "notes": ["Sites are numbered by element in the order of the structure's list, and are given only where an element's atoms differ by 0.05 e or more.", "A Bader charge is not an oxidation state: in a salt it's usually smaller, and in an alloy it also counts how the atoms share the space.", "Our own script averages the atoms' charges, and gives any maximum of the density on a bond between two like atoms of a non-metal or metalloid to those atoms.", "Electrons between the atoms, as in an electride, count as an atom's unless the density has a maximum there."], "values": {"mean_charges_e": {"Sr": 1.4, "Pd": -0.69, "Si": 0.34}, "charges_of_unlike_sites_e": {"Pd1": -0.65, "Pd2": -0.71}, "mean_basin_volumes_Å3": {"Sr": 17.9, "Pd": 19.7, "Si": 14.0}}, "structure": {"cell": {"a": 7.146, "b": 10.18, "c": 5.775}, "sites": [["Sr", "4e", 0, 0.25, 0.7145], ["Pd", "4c", 0.25, 0.25, 0.25], ["Pd", "8f", 0.2957, 0, 0], ["Si", "8h", 0, 0.0774, 0.1854]], "relaxed_in": "r²SCAN", "starting_structure": "a guess, made by putting other elements into another crystal's structure, and relaxing or resizing it with learned potentials"}, "ground_state": {"method": "r²SCAN", "program": "our DFT code", "energy_above_hull_meV_per_atom": 0, "magnetic_order": "none"}, "notes_on_the_results": {"notes": ["The remaining notes are on the crystal's structure and ground state.", "The crystal's relaxation began in space group Imm2 with 12 atoms in the primitive cell, and ended within 0.03 Å of the higher symmetry of space group Imma."]}, "run_times": {"this_property": ["Our DFT code, r²SCAN single point with Bader charges (12 atoms, 576 k-points): 15 s on 16 vCPUs (AMD EPYC)."]}}